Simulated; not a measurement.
{"formula": "V2P5", "space_group": "Pnma", "property": "plasma frequency and Fermi velocity", "method": {"name": "r²SCAN", "program": "The DFT code and BoltzTraP2 26.3.1", "known_error": "In our tests on 28 metals, its plasma frequencies missed the measured ones by 13% in the median and were mostly too high, most of all in the magnets Fe and FeSn, at 1.7 and 2.6 times the measured."}, "notes": ["BoltzTraP2 interpolated the bands from 106 irreducible k-points. The sums over the Fermi surface are at 300 K, without spin–orbit coupling. The plasma frequency is Drude's, unscreened. All electrons are taken to have one mean free path λ, which isn't calculated. Correlations that make electrons heavier are left out.", "These are the figures of the magnetic order that is given, and can change much with that order."], "caution": "The crystal's structure or ground state is in some doubt; see the notes after the results.", "values": {"plasma_frequency_eV": 1.88, "rms_fermi_velocity_1e5_m_per_s": 2.2, "resistivity_times_mean_free_path_1e-16_ohm_m2": 32.0, "lowest_plasma_frequency_eV": 1.63, "highest_plasma_frequency_eV": 2.19, "resistivity_times_mean_free_path_along_best_axis_1e-16_ohm_m2": 24.6, "resistivity_times_mean_free_path_along_worst_axis_1e-16_ohm_m2": 41.2}, "structure": {"cell": {"a": 15.947, "b": 3.221, "c": 7.604}, "sites": [["V", "4c", 0.0952, 0.25, 0.1638], ["V", "4c", 0.2727, 0.25, 0.1756], ["P", "4c", 0.0198, 0.25, 0.8839], ["P", "4c", 0.0419, 0.25, 0.4546], ["P", "4c", 0.1202, 0.25, 0.6848], ["P", "4c", 0.3111, 0.25, 0.8476], ["P", "4c", 0.3126, 0.25, 0.4991]], "relaxed_in": "r²SCAN", "starting_structure": "a guess, made by putting other elements into another crystal's structure, and relaxing or resizing it with learned potentials"}, "ground_state": {"method": "r²SCAN", "program": "dft", "energy_above_hull_meV_per_atom": 63, "magnetic_order": "antiferromagnetic", "kind_of_order_is_decided_in_this_method": false}, "notes_on_the_results": {"notes": ["The plasma frequency is 2.19 eV along c, 1.78 along b and 1.63 along a, with a root mean square of 1.88. On their own k-mesh, these sums have 0.39 states per eV and atom at the Fermi level.", "The resistivity times λ is 24.6 × 10⁻¹⁶ Ω m² along c, 34.7 along b and 41.2 along a, with a harmonic mean of 32.0.", "The remaining notes are on the crystal's structure and ground state.", "The magnetic order is undecided, since the lowest states are too close to rank with confidence. DFT often gives a metal weak moments that the real one lacks, so this one's may not be real."]}, "run_times": {"this_property": ["r²SCAN single point with band energies, 3 runs (28 atoms, 240 k-points, spin-polarised): from 73 s (bands at 48 k-points) to 3.5 min (bands at 320 k-points) on 16 vCPUs (AMD EPYC), summing to 6.6 min.", "BoltzTraP2, band interpolation and Boltzmann transport, 2 runs (28 atoms, 16 bands): 3 s (48 irreducible k-points) and 3 s (106 irreducible k-points) on 4 vCPUs (AMD EPYC).", "Together these used 1.8 vCPU-hours."]}}